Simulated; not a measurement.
{"series": "The slip by 1/2[1 -1 0] on (1 1 1), in the shuffle set in zinc-blende ZnTe, by biaxial strain", "what_changes": "the biaxial strain", "about": "These values are gathered from the members' own records, and the series may have further members that aren't given here. A pair of members is compared in the methods that have both. The methods disagree on it if two put it in opposite orders, each by more than any stated margin, and it's otherwise too close to tell if one is within that margin. Signs are counted likewise. A percentage is null where the mean size is within the margin. Agreement between methods doesn't show that they're right.", "quantities": [{"quantity": "the highest energy on the straight path, in mJ/m²", "methods_and_checks": [{"for": ["−2% of biaxial strain", "+2% of biaxial strain"], "about": "r²SCAN relaxed a member in the DFT code, with plane waves and PAW, and any other functional is a single point on that structure, scaled to its own volume but for HSE06 and TASK. The strain lies in the fault's plane, and the crystal is free along the normal. The energy of slip hasn't been checked against measurements. The effect of strain or of carriers hasn't been checked against measurements."}, {"for": ["none"], "about": "r²SCAN relaxed a member in the DFT code, with plane waves and PAW, and any other functional is a single point on that structure, scaled to its own volume but for HSE06 and TASK. The energy of slip hasn't been checked against measurements."}], "members": [{"member": "−2% of biaxial strain", "r2SCAN": 748.0, "HSE06": 721.0, "PBEsol": 687.0, "LDA": 735.0}, {"member": "none", "r2SCAN": 772.0, "HSE06": 746.0, "PBEsol": 718.0, "LDA": 767.0}, {"member": "+2% of biaxial strain", "r2SCAN": 792.0, "HSE06": 768.0, "PBEsol": 741.0, "LDA": 791.0}], "agreement": {"margin": 5.0, "all methods": {"on_each_member's_sign": {"agree": 3, "disagree": 0}, "on_each_pair's_order": {"agree": 3, "disagree": 0}}, "HSE06 against r2SCAN": {"on_each_member's_sign": {"agree": 3, "disagree": 0}, "on_each_pair's_order": {"agree": 3, "disagree": 0}, "mean_difference": -25.7, "mean_absolute_difference_as_percent_of_the_mean_size": 3.3, "mean_absolute_difference_in_changes_between_members_as_percent_of_their_mean_size": 6.8}, "PBEsol against r2SCAN": {"on_each_member's_sign": {"agree": 3, "disagree": 0}, "on_each_pair's_order": {"agree": 3, "disagree": 0}, "mean_difference": -55.3, "mean_absolute_difference_as_percent_of_the_mean_size": 7.2, "mean_absolute_difference_in_changes_between_members_as_percent_of_their_mean_size": 22.7}, "LDA against r2SCAN": {"on_each_member's_sign": {"agree": 3, "disagree": 0}, "on_each_pair's_order": {"agree": 3, "disagree": 0}, "mean_difference": -6.33, "mean_absolute_difference_as_percent_of_the_mean_size": 0.8, "mean_absolute_difference_in_changes_between_members_as_percent_of_their_mean_size": 27.3}}}, {"quantity": "the highest energy on the path that relaxes sideways, in mJ/m²", "methods_and_checks": [{"for": ["−2% of biaxial strain", "+2% of biaxial strain"], "about": "r²SCAN relaxed a member in the DFT code, with plane waves and PAW, and any other functional is a single point on that structure, scaled to its own volume but for HSE06 and TASK. The strain lies in the fault's plane, and the crystal is free along the normal. The energy of slip hasn't been checked against measurements. The effect of strain or of carriers hasn't been checked against measurements."}, {"for": ["none"], "about": "r²SCAN relaxed a member in the DFT code, with plane waves and PAW, and any other functional is a single point on that structure, scaled to its own volume but for HSE06 and TASK. The energy of slip hasn't been checked against measurements."}], "members": [{"member": "−2% of biaxial strain", "r2SCAN": 664.0, "HSE06": 646.0, "PBEsol": 599.0, "LDA": 638.0}, {"member": "none", "r2SCAN": 688.0, "HSE06": 671.0, "PBEsol": 632.0, "LDA": 673.0}, {"member": "+2% of biaxial strain", "r2SCAN": 707.0, "HSE06": 692.0, "PBEsol": 657.0, "LDA": 699.0}], "agreement": {"margin": 5.0, "all methods": {"on_each_member's_sign": {"agree": 3, "disagree": 0}, "on_each_pair's_order": {"agree": 3, "disagree": 0}}, "HSE06 against r2SCAN": {"on_each_member's_sign": {"agree": 3, "disagree": 0}, "on_each_pair's_order": {"agree": 3, "disagree": 0}, "mean_difference": -16.7, "mean_absolute_difference_as_percent_of_the_mean_size": 2.4, "mean_absolute_difference_in_changes_between_members_as_percent_of_their_mean_size": 7.0}, "PBEsol against r2SCAN": {"on_each_member's_sign": {"agree": 3, "disagree": 0}, "on_each_pair's_order": {"agree": 3, "disagree": 0}, "mean_difference": -57.0, "mean_absolute_difference_as_percent_of_the_mean_size": 8.3, "mean_absolute_difference_in_changes_between_members_as_percent_of_their_mean_size": 34.9}, "LDA against r2SCAN": {"on_each_member's_sign": {"agree": 3, "disagree": 0}, "on_each_pair's_order": {"agree": 3, "disagree": 0}, "mean_difference": -16.3, "mean_absolute_difference_as_percent_of_the_mean_size": 2.4, "mean_absolute_difference_in_changes_between_members_as_percent_of_their_mean_size": 41.9}}}]}